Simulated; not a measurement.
{"material": "Pca2₁ Bi₂WO₆(010) on I-42m Cu₂CdSnS₄(001)", "family": "junctions of semiconductors and insulators", "design": {"substrate": "Cu2CdSnS4", "film": "Bi2WO6", "fit": 1}, "method": "Our DFT code. r²SCAN+rVV10 with PAW at 480 eV and a dipole correction, on two stoichiometric slabs that meet at one interface, in vacuum. A metal's slab is about 12 Å thick, and another's about 18 to 22 Å, or less in the densest crystals. The learned potential PET-MAD, with D3, thins the strained film, relaxes each slab's far face, and searches the placings of a few stored endings. It moves a magnetic metal, and some other magnets, only as a whole, and those thin as a usual metal does. For up to three pairs of endings, DFT then relaxes up to 6 Å on each side of the interface, with the rest of the film rigid, and the same atoms of each slab alone. The values are those of the pair with the highest work of separation less the cost of its two cuts, which is the potential's less what the bare slabs gain in DFT. Band edges are the unstrained bulk crystals' in HSE06, plus spin–orbit shifts from r²SCAN in VASP where an element is as heavy as Cu (in a magnet, only with Se, Br, Te or I). They are lined up by the atoms' potentials in each slab's middle, and followed to the interface along any field there. Where a metal's carriers enter r²SCAN's own bands, they are read just behind the relaxed atoms. The crystals were relaxed once beforehand in VASP's r²SCAN+rVV10, and PET-MAD ranked their faces.", "check_against_measurements": {"summary": "The valence offsets were compared with published measurements on 103 pairs, whatever face was measured, and the conduction offsets on 40, many of them derived from measured gaps. They were 0.91 and 0.93 eV off (root mean square). Half of the valence offsets were within 0.38 eV, but 19 missed by over 1 eV, and the worst by 3.9 eV. Sorted afterwards, those with a face that is said to be made neutral by a partly filled plane, or with a warning of a field, did no better than predicting no change, and those with a gap of over 6 eV were about 1.2 eV off. The work and the dipole are unchecked. About a fifth of the library was added after this comparison: most of its magnets, ordered alloys and semimetals, every crystal of over 24 atoms, and those with Pr, Nd or a noble gas.", "properties": {"valence offset": {"bar": "missed, with a mean error in a change of 0.92 eV, against a bar of 0.35 and 1.76 for predicting no change", "least_change_taken_as_resolved": "0.95 eV"}, "conduction offset": {"bar": "missed, with a mean error in a change of 0.70 eV, against a bar of 0.35 and 1.42 for predicting no change", "least_change_taken_as_resolved": "0.95 eV"}}}, "known_limit": "Our DFT code often warns that a k-mesh, which is shifted off Γ, lacks the crystal's symmetry. For 107 bulk crystals with that warning, the HSE06 gaps were within 0.1 eV of VASP's. Its effect on the slabs is untested.", "no_result": "The band edges of bulk Bi₂WO₆ couldn't be calculated, so no DFT was run on the interface. The electrons did not reach self-consistency.", "run_times": ["r²SCAN+rVV10 potentials and edges of a bulk crystal in our DFT code, 2 runs (8 to 36 atoms): 5 to 12 s each on 16 vCPUs (AMD EPYC).", "HSE06 band edges of a bulk crystal in our DFT code (8 atoms): 10 s on 16 vCPUs (AMD EPYC).", "HSE06 band edges of a bulk crystal in our DFT code (36 atoms): 23 s on 60 vCPUs (AMD EPYC).", "structure search with the learned potential PET-MAD and D3 (112 atoms): 481 s on 16 vCPUs (AMD EPYC)."]}